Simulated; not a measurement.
{"reaction": "MoO2I2 + H2 → MoH(O)(OH)I2", "what": "Addition in the gas: the H–H bond of H2 adds across Mo=O, with H going to Mo.", "about": "One reaction of two uncharged molecules in the gas. The first is a precursor for atomic layer or chemical vapour deposition, a fragment of one or the product of its earlier exchanges, and the other a co-reactant, etchant, by-product or radical that it may meet. Such reactions run where doses overlap, and are only analogues of those on a surface. The reaction was listed by rule, so the same pair may react faster in another way, and its molecules may never have been made. Each is taken as a monomer, though some, such as BH3 and many of Al's, dimerise. Formulas show which atoms are joined, and no multiple bonds.", "method": {"program": "PySCF 2.15.1, in Gaussian basis sets with density fitting. Elements beyond Kr have scalar-relativistic core potentials, and lighter ones no relativity.", "search": "The learned potential OrbMol-v2 searched each molecule's shapes, conformers and spins. It sought the path from random guesses with the bonds half made, and by drawing the free molecules together, and followed each saddle down on both sides. Isomers of one complex are taken to interconvert freely.", "structures": "The lowest few forms of each molecule and the lowest path's saddles were relaxed in ωB97X-D3(BJ), in def2-TZVP with def2-SVP on C and H. So were that path's intermediates, and the reactants' complex and the deepest one where the potential binds them by over 34 kJ/mol, in one whole spin. That functional also gave the harmonic vibrations (by finite differences), the dipoles, the Mayer bond orders and the Hirshfeld charges, whose free atoms are spherical, spin-restricted Hartree–Fock ones.", "energies": "Single points on those structures in def2-TZVPD, with no counterpoise correction. ωB97M-V is the main method, and each molecule has the spin that is lowest in it. Open shells are unrestricted, and so is a singlet saddle, pair's complex or molecule with a partly filled d shell, where ωB97X-D3(BJ) finds that lower. Those states were tested for stability only in that functional, from which the others start. The d⁰ molecules of Cr, Ru and Os were tested too, unless a doubt says otherwise, but are taken as open shells only where all four functionals prefer that by 8 kJ/mol or more, since exact exchange favours it. Other singlet molecules are restricted and untested. r²SCAN has no exact exchange, and usually puts barriers too low. Spin–orbit coupling is left out, but for the levels of free O, OH and halogen atoms, which are from separate first-order PBE0 runs in our DFT code.", "CCSD(T)": "On restricted Hartree–Fock orbitals with a frozen core, in def2-TZVPP, plus MP2's change on going to def2-QZVPP. It isn't extrapolated to a complete basis. Transition metals' outer s and p shells, and the d shells of Ga to Br and In to I, are correlated in these valence bases with no counterpoise correction, which overbinds their saddles and complexes (by up to 26 kJ/mol, or 39%, in a few tests in MP2).", "thermal_terms": "Ideal gases at 1 bar, of rigid rotors with unscaled harmonic vibrations, each in one conformer. The entropy of modes under about 100 cm⁻¹ is damped by Grimme's formula. All the methods share these terms.", "rates": "Transition-state theory from the free reactants over each saddle, with Eckart's tunnelling. That is in series with their meeting, as hard spheres 5 Å across, and with the products' parting, by detailed balance with such a meeting (or for a single product, with its falling apart at kT/h). They're forward rates, in the limit of high pressure, with any complex in a steady state. An error of 10 kJ/mol changes one eightfold at 300 °C. The shared entropies' error can be tenfold too, and isn't in the spread."}, "known_errors": ["Against measurements on small molecules, ωB97M-V missed three of our five marks. Its reaction enthalpies are off by 7 kJ/mol on average (8%) in 27 cases with no transition metal, which passed, and by 20 (24%) in 14 with one, which missed. Its 16 rates of abstraction are off threefold on average, which passed. Its 12 other rates are off twentyfold, and their changes between like cases by 106%, which missed. The worst are its only two of transition metals: Ti(NMe2)4 with NH3 is ten million times too slow, for no known reason, and Fe(CO)4 with H2, which changes spin, 20,000 times too fast. Its 20 activation energies are off by 7 kJ/mol (42%), which missed. In that order CCSD(T), which lacks that Ti case, is off by 6%, 16%, elevenfold, eightfold and 21%. Four more cases have no calculated rate. Nearly all the rates are of silanes and germanes, and none is of Mo, W, Ru, Rh or Ir, nor of an exchange between centres, a silylation, an addition to an oxo or a transfer of O.", "In 47 random cases with a rate, most of them small, a separate search from other random starts gave one over ten times higher in 1 (2%), by 300,000 times, and over ten times lower in 2.", "DFT refines only the potential's lowest saddle for a stage, unless that fails. "], "molecules": {"MoO2I2": {"spin": "singlet", "charges_e": ["Mo +0.75"], "dipole_D": 1.74, "symmetry_number": 2}, "H2": {"spin": "singlet", "reacting_bonds": ["H–H 0.76 Å, order 1.00"], "dipole_D": 0.0, "symmetry_number": 2}, "MoH(O)(OH)I2": {"spin": "singlet", "reacting_bonds": ["Mo–H 1.66 Å, order 0.87", "H–O 0.97 Å, order 0.94"], "charges_e": ["Mo +0.70"], "dipole_D": 2.35, "symmetry_number": 1}}, "the_parted_bond_in_the_product": "H–H 3.64 Å, order 0.00", "reaction_enthalpy_at_298_K_kJ_mol": {"ωB97M-V": 20.6, "PW6B95-D3(BJ)": 32.0, "PBE0-D3(BJ)": 22.5, "r²SCAN-D4": 43.9, "CCSD(T)": 43.3, "range": "23.3 kJ/mol, 72% of their mean size", "signs": "agree"}, "of_which_zero_point_kJ_mol": 21.2, "reaction_entropy_at_298_K_J_mol_K": -106.8, "ωB97M-V_reaction_free_energy_at_1_bar_kJ_mol": {"100 °C": 60.9, "200 °C": 72.4, "300 °C": 84.0, "400 °C": 95.7}, "paths": [{"whole_spin": "singlet", "tries": 192, "path": "The lowest found. A lower one may exist.", "stages": [{"saddle_between": "the reactants' complex and the product, by descents in DFT", "imaginary_mode_cm-1": "1710i", "enthalpy_over_the_free_reactants_at_298_K_kJ_mol": {"ωB97M-V": 171.9, "PW6B95-D3(BJ)": 172.6, "PBE0-D3(BJ)": 159.4, "r²SCAN-D4": 168.1, "CCSD(T)": 176.6, "range": "17.2 kJ/mol, 10% of their mean size", "signs": "agree"}, "of_which_zero_point_kJ_mol": 10.6, "entropy_at_298_K_J_mol_K": -111.3, "parting": ["H–H 1.07 Å, order 0.32"], "forming": ["Mo–H 1.82 Å, order 0.60", "H–O 1.26 Å, order 0.39"], "other_bonds_between_the_two": ["Mo–H 1.85 Å, order 0.25"], "charge_on_the_first_reactants_atoms_e": -0.09, "structure_Å": "Mo 0.00 0.00 0.00; I -0.60 1.10 -2.27; I -2.22 -1.44 -0.26; O 1.33 -0.93 -0.27; O 0.35 1.28 1.18; H -0.40 -0.71 1.62; H -0.04 0.28 1.82"}]}], "rates": {"°C": [100, 200, 300, 400], "log10_rate_constant_cm3_per_molecule_and_s": {"ωB97M-V": [-35.0, -30.5, -27.3, -25.0], "PW6B95-D3(BJ)": [-35.1, -30.5, -27.3, -25.0], "PBE0-D3(BJ)": [-33.3, -29.1, -26.1, -24.0], "r²SCAN-D4": [-34.5, -30.0, -26.9, -24.7], "CCSD(T)": [-35.7, -31.0, -27.7, -25.4], "range": [2.4, 1.9, 1.6, 1.4]}, "ωB97M-V_log10_chance_per_collision": [-26.2, -21.7, -18.6, -16.3], "ωB97M-V_limited_at_300_°C_by": "a saddle", "ωB97M-V_tunnelling_factor_at_the_highest_saddle": [19.0, 4.2, 2.5, 1.9]}, "doubts": ["A single product has to lose its energy in collisions, so at a reactor's low pressure the rate can be far lower, or the product may fall apart in another way."], "run_times": ["search over shapes, conformers and spins, with the learned potential OrbMol-v2, 3 runs (2 to 7 atoms): 12 to 22 s each on 4 vCPUs (AMD EPYC, Intel Xeon).", "ωB97X-D3(BJ) relaxations and vibrations, and single points in four functionals, in PySCF, 2 runs (5 to 7 atoms): 438 to 1,107 s each on 8 vCPUs (AMD EPYC).", "ωB97X-D3(BJ) relaxations and vibrations, and single points in four functionals, in PySCF (2 atoms): 8 s on 4 vCPUs (AMD EPYC).", "search for a reaction's path, with the learned potential OrbMol-v2, 2 runs (7 atoms): 111 to 238 s each on 16 vCPUs (AMD EPYC).", "ωB97X-D3(BJ) saddle search and vibrations, and single points in four functionals, in PySCF (7 atoms): 948 s on 8 vCPUs (AMD EPYC).", "CCSD(T) in a triple-zeta basis, and MP2 in that and a quadruple-zeta one, in PySCF, 2 runs (7 atoms): 785 to 1,118 s each on 16 vCPUs (AMD EPYC, Intel Xeon).", "CCSD(T) in a triple-zeta basis, and MP2 in that and a quadruple-zeta one, in PySCF (5 atoms): 1,362 s on 8 vCPUs (AMD EPYC).", "CCSD(T) in a triple-zeta basis, and MP2 in that and a quadruple-zeta one, in PySCF (2 atoms): 4 s on 4 vCPUs (AMD EPYC)."]}